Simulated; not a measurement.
{"material": "Fm-3m PbF₂(111) on P-3m1 ZrS₂(0001)", "family": "junctions of semiconductors and insulators", "design": {"substrate": "ZrS2", "film": "PbF2", "fit": 1}, "method": "One abrupt interface between two stoichiometric slabs in vacuum, at 0 K, with the film strained to the substrate. Indices are on the axes of each space group's standard setting. Each crystal was relaxed beforehand in r²SCAN+rVV10 in VASP. The learned potential PET-MAD ranked its faces and endings, and with D3 chose the arrangement, and but for magnetic metals and some other magnets set the film's thinning and inner displacements and each slab's far face, which DFT holds as they are. r²SCAN+rVV10 in our DFT code (PAW, 480 eV, dipole correction) relaxed up to 6 Å on each side of the interface, and the same atoms of each slab alone, for up to three pairs of endings. The values are those of the pair with the highest work of separation less the cost of its two cuts, which is the potential's. Band edges are those of the unstrained bulk crystals in HSE06, plus any spin–orbit shift, lined up by the atoms' potentials in each slab's middle, and followed to the interface along any field there. The spin–orbit shifts of PbF₂ are HSE06's own, on that build. They're how far the whole zone's edges move, against the mean potential, when the coupling is turned on. The spin–orbit shifts of ZrS₂ are from r²SCAN in VASP.", "check_against_measurements": {"summary": "The valence offsets were compared with published measurements on 103 pairs, whatever face was measured, and the conduction offsets on 40, many of them derived from measured gaps. They were 0.91 and 0.93 eV off (root mean square). Half of the valence offsets were within 0.38 eV, but 19 missed by over 1 eV, and the worst by 3.9 eV. Sorted afterwards, those with a face that is said to be made neutral by a partly filled plane, or with a warning of a field, did no better than predicting no change, and those with a gap of over 6 eV were about 1.2 eV off. The work and the dipole are unchecked. About a fifth of the library was added after this comparison: most of its magnets, ordered alloys and semimetals, every crystal of over 24 atoms, and those with Pr, Nd or a noble gas.", "properties": {"valence offset": {"bar": "missed, with a mean error in a change of 0.92 eV, against a bar of 0.35 and 1.76 for predicting no change", "least_change_taken_as_resolved": "0.95 eV"}, "conduction offset": {"bar": "missed, with a mean error in a change of 0.70 eV, against a bar of 0.35 and 1.42 for predicting no change", "least_change_taken_as_resolved": "0.95 eV"}}}, "known_limit": "Our DFT code often warns that a k-mesh, which is shifted off Γ, lacks the crystal's symmetry. For 107 bulk crystals with that warning, the HSE06 gaps were within 0.1 eV of VASP's. Its effect on the slabs is untested.", "warnings": ["Nothing tests how far the two crystals would react in time, or whether this interface could be grown. Other faces, endings or oxygen contents can give very different values."], "caution": "Some of these results are doubtful; see the notes after them.", "substrate": {"formula": "ZrS2", "space_group": "P-3m1", "lattice_lengths_A": [3.678, 3.678, 5.856], "face": "(0001)", "cells_in_the_ending": 1, "outer_planes_before_relaxing": "S, Zr at 1.4 Å, S at 2.9 Å", "on_the_relaxed_bare_face": "each element's outermost atom lies at a depth of 0.0 Å for S and 1.4 Å for Zr", "hse06_gap_eV": 1.67, "r2scan_rvv10_gap_without_spin_orbit_coupling_eV": 1.17, "spin_orbit_coupling_included": true, "bare_ionisation_energy_eV": 6.84, "bare_electron_affinity_eV": 5.17}, "film": {"formula": "PbF2", "space_group": "Fm-3m", "lattice_lengths_A": [5.894, 5.894, 5.894], "face": "(111)", "cells_in_the_ending": 1, "outer_planes_before_relaxing": "F, Pb at 0.9 Å, F at 1.7 Å", "on_the_relaxed_bare_face": "each element's outermost atom lies at a depth of 0.0 Å for F and 0.5 Å for Pb", "note": "The lattice lengths are the unstrained crystal's, and the bare levels the strained film's.", "hse06_gap_eV": 5.32, "r2scan_rvv10_gap_without_spin_orbit_coupling_eV": 4.88, "spin_orbit_coupling_included": true, "bare_ionisation_energy_eV": 7.33, "bare_electron_affinity_eV": 2.0}, "fit": "3 cells of PbF₂(111) on 4 of ZrS₂(0001), with [11-2] along [11-20], in 46.9 Å² and 102 atoms; the film is strained by +1.9% and +1.9% in the plane and −2.0% along its normal", "values": {"valence_offset_eV": -0.24, "conduction_offset_eV": 3.42, "work_of_separation_J_per_m2": 0.27, "shortest_distance_across_A": 3.16, "interface_dipole_eV": 0.25, "alignment": "straddling (type I), with the lower conduction edge in ZrS₂ and the higher valence edge in ZrS₂"}, "standard_errors": {}, "definitions": {"valence_offset_eV": "The film's valence edge less the substrate's.", "conduction_offset_eV": "The film's conduction edge less the substrate's.", "work_of_separation_J_per_m2": "The energy to part the interface into two relaxed slabs, with the film still strained.", "shortest_distance_across_A": "The shortest distance between an atom of the substrate and one of the film.", "interface_dipole_eV": "How far joining raises the film's levels against the substrate's, from where a common vacuum level puts them."}, "search": ["the learned potential PET-MAD, with D3's dispersion, relaxed 32 placings, and has a work of separation of 0.36 J/m² for this one", "ZrS₂ ends, before relaxing and in one cell of its face, in S, Zr at 1.4 Å, S at 2.9 Å", "PbF₂ ends, before relaxing and in one cell of its face, in F, Pb at 0.9 Å, F at 1.7 Å"], "other_endings": [], "bonding": "shortest distance across 3.16 Å (F–S, the film's atom first); contacts within 1.17 times their covalent radii and 0.7 Å of both atoms' shortest: none", "structure": {"cell_A": [[7.356, 0.0, 0.0], [-3.678, 6.37, 0.0], [0.0, 0.0, 56.0]], "symbols": "S Zr S S Zr S S Zr S S Zr S S Zr S S Zr S S Zr S S Zr S S Zr S S Zr S S Zr S S Zr S S Zr S S Zr S S Zr S S Zr S F Pb F F Pb F F Pb F F Pb F F Pb F F Pb F F Pb F F Pb F F Pb F F Pb F F Pb F F Pb F F Pb F F Pb F F Pb F F Pb F F Pb F F Pb F", "substrate_atoms": 48, "positions_from_the_learned_potential_A": [[1.84, 1.05, 7.57], [3.67, 6.36, 9.01], [-0.0, 2.12, 10.44], [1.84, 1.06, 13.37], [0.0, 0.0, 14.81], [0.0, 2.12, 16.25], [1.84, 1.06, 19.22], [0.0, 0.0, 20.66], [0.0, 2.12, 22.1], [1.83, 1.07, 25.04], [7.34, 0.01, 26.46], [-0.01, 2.14, 27.91], [-0.0, 4.24, 7.57], [5.51, 3.17, 9.01], [-1.84, 5.3, 10.44], [0.0, 4.25, 13.37], [-1.84, 3.19, 14.81], [-1.84, 5.31, 16.25], [0.0, 4.25, 19.22], [-1.84, 3.19, 20.66], [-1.84, 5.31, 22.1], [-0.01, 4.26, 25.03], [5.51, 3.2, 26.46], [-1.86, 5.32, 27.91], [5.52, 1.05, 7.57], [-0.0, 6.36, 9.01], [3.68, 2.12, 10.44], [5.52, 1.06, 13.37], [3.68, 0.0, 14.81], [3.68, 2.12, 16.25], [5.52, 1.06, 19.22], [3.68, 0.0, 20.66], [3.68, 2.12, 22.1], [5.5, 1.07, 25.04], [3.67, 0.01, 26.47], [3.67, 2.14, 27.91], [3.68, 4.24, 7.57], [1.84, 3.17, 9.01], [1.84, 5.3, 10.44], [3.68, 4.25, 13.37], [1.84, 3.19, 14.81], [1.84, 5.31, 16.25], [3.68, 4.25, 19.22], [1.84, 3.19, 20.66], [1.84, 5.31, 22.1], [3.67, 4.26, 25.03], [1.83, 3.19, 26.46], [1.83, 5.32, 27.91], [2.43, 2.14, 48.43], [-0.03, 2.14, 47.87], [1.2, 0.02, 46.98], [-0.03, 2.14, 45.46], [1.19, 0.02, 44.56], [2.42, 2.14, 43.73], [1.19, 0.02, 42.0], [2.42, 2.14, 41.2], [-0.03, 2.14, 40.39], [2.42, 2.14, 38.67], [-0.03, 2.14, 37.86], [1.19, 0.01, 37.06], [-0.03, 2.14, 35.33], [1.19, 0.01, 34.48], [2.38, 2.11, 33.62], [-2.47, 6.24, 32.09], [2.45, 2.15, 31.18], [-0.04, 2.13, 31.01], [-1.25, 4.27, 48.43], [3.65, 4.26, 47.87], [4.88, 2.14, 46.98], [3.65, 4.27, 45.46], [4.87, 2.14, 44.56], [-1.26, 4.26, 43.73], [4.87, 2.14, 42.0], [-1.26, 4.26, 41.2], [3.65, 4.26, 40.39], [-1.26, 4.26, 38.67], [3.65, 4.26, 37.86], [4.87, 2.14, 37.06], [3.65, 4.26, 35.33], [4.87, 2.14, 34.48], [-1.22, 4.23, 33.61], [4.76, 2.2, 32.08], [-1.28, 4.28, 31.17], [3.65, 4.26, 30.5], [6.11, 0.02, 48.43], [3.65, 0.01, 47.87], [1.2, 4.26, 46.98], [3.65, 0.02, 45.46], [1.19, 4.27, 44.56], [6.1, 0.01, 43.73], [1.19, 4.26, 42.0], [6.1, 0.01, 41.2], [3.65, 0.01, 40.39], [6.1, 0.02, 38.67], [3.65, 0.01, 37.86], [1.19, 4.26, 37.06], [3.65, 0.02, 35.33], [1.19, 4.26, 34.47], [6.1, 0.06, 33.63], [1.31, 4.32, 32.08], [2.42, 6.34, 31.18], [3.65, 0.02, 30.67]], "relaxed_positions_A": [[1.84, 1.05, 7.57], [3.67, 6.36, 9.01], [-0.0, 2.12, 10.44], [1.84, 1.06, 13.37], [0.0, 0.0, 14.81], [0.0, 2.12, 16.25], [1.84, 1.06, 19.22], [0.0, 0.0, 20.66], [0.0, 2.12, 22.1], [1.83, 1.08, 25.06], [7.35, 0.02, 26.49], [-0.01, 2.14, 27.94], [-0.0, 4.24, 7.57], [5.51, 3.17, 9.01], [-1.84, 5.3, 10.44], [0.0, 4.25, 13.37], [-1.84, 3.19, 14.81], [-1.84, 5.31, 16.25], [0.0, 4.25, 19.22], [-1.84, 3.19, 20.66], [-1.84, 5.31, 22.1], [-0.01, 4.27, 25.06], [5.51, 3.2, 26.49], [-1.85, 5.33, 27.94], [5.52, 1.05, 7.57], [-0.0, 6.36, 9.01], [3.68, 2.12, 10.44], [5.52, 1.06, 13.37], [3.68, 0.0, 14.81], [3.68, 2.12, 16.25], [5.52, 1.06, 19.22], [3.68, 0.0, 20.66], [3.68, 2.12, 22.1], [5.5, 1.08, 25.06], [3.67, 0.02, 26.51], [3.68, 2.15, 27.94], [3.68, 4.24, 7.57], [1.84, 3.17, 9.01], [1.84, 5.3, 10.44], [3.68, 4.25, 13.37], [1.84, 3.19, 14.81], [1.84, 5.31, 16.25], [3.68, 4.25, 19.22], [1.84, 3.19, 20.66], [1.84, 5.31, 22.1], [3.67, 4.26, 25.05], [1.83, 3.2, 26.49], [1.83, 5.32, 27.94], [2.43, 2.14, 48.39], [-0.03, 2.14, 47.84], [1.2, 0.02, 46.95], [-0.04, 2.14, 45.42], [1.19, 0.02, 44.52], [2.42, 2.14, 43.69], [1.19, 0.01, 41.97], [2.42, 2.13, 41.16], [-0.04, 2.14, 40.36], [2.42, 2.14, 38.63], [-0.03, 2.13, 37.83], [1.19, 0.01, 37.02], [-0.04, 2.14, 35.3], [1.19, 0.02, 34.48], [2.38, 2.12, 33.6], [-2.48, 6.25, 32.07], [2.44, 2.15, 31.21], [-0.04, 2.14, 31.1], [-1.25, 4.26, 48.39], [3.64, 4.26, 47.84], [4.87, 2.14, 46.95], [3.64, 4.26, 45.42], [4.87, 2.14, 44.52], [-1.26, 4.26, 43.69], [4.87, 2.14, 41.97], [-1.26, 4.26, 41.16], [3.64, 4.26, 40.36], [-1.26, 4.26, 38.63], [3.64, 4.26, 37.83], [4.87, 2.14, 37.02], [3.64, 4.26, 35.3], [4.87, 2.14, 34.48], [-1.23, 4.24, 33.6], [4.75, 2.2, 32.07], [-1.29, 4.27, 31.21], [3.65, 4.26, 30.55], [6.1, 0.02, 48.39], [3.64, 0.01, 47.84], [1.2, 4.26, 46.95], [3.64, 0.02, 45.42], [1.19, 4.26, 44.52], [6.09, 0.01, 43.69], [1.19, 4.26, 41.97], [6.1, 0.01, 41.16], [3.64, 0.01, 40.36], [6.09, 0.01, 38.63], [3.64, 0.01, 37.83], [1.19, 4.26, 37.02], [3.64, 0.01, 35.3], [1.19, 4.25, 34.48], [6.09, 0.05, 33.6], [1.3, 4.33, 32.07], [2.42, 6.35, 31.21], [3.64, 0.01, 30.68]], "largest_force_eV_per_A": 0.066}, "notes_on_the_results": {"warnings": ["The comparison with measurements had no search of the whole zone, and took every spin–orbit shift from r²SCAN, so it doesn't test how the edges of PbF₂ are found here."]}, "run_times": ["structure search with the learned potential PET-MAD and D3 (102 atoms): 185 s on 16 vCPUs (AMD EPYC).", "r²SCAN+rVV10 potentials and edges of a bulk crystal in our DFT code, 2 runs (3 atoms): 5 to 11 s each on 16 vCPUs (AMD EPYC, Intel Xeon).", "HSE06 band edges of a bulk crystal in our DFT code, 2 runs (3 atoms): 6 to 8 s each on 16 vCPUs (AMD EPYC).", "r²SCAN+rVV10 relaxation of a slab in our DFT code, 3 runs (48 to 102 atoms): 53 to 454 s each on 16 vCPUs (AMD EPYC, Intel Xeon).", "r²SCAN+rVV10 single point of a slab in our DFT code, 3 runs (48 to 102 atoms): 22 to 112 s each on 16 vCPUs (AMD EPYC, Intel Xeon).", "HSE06 band edges of ZrS₂, at listed points and over the zone, in our DFT code (3 atoms): 10 s on 16 vCPUs (AMD EPYC).", "HSE06 band edges of PbF₂, at listed points and over the zone, in our DFT code (3 atoms): 8 s on 16 vCPUs (AMD EPYC).", "HSE06 band edges of PbF₂ over the zone, without and with spin–orbit coupling, each started from r²SCAN, in our DFT code (3 atoms): 28 s on 16 vCPUs (Intel Xeon)."]}